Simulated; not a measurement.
{"series": "Adsorption of the compounds MH4 on hydroxylated α-Al₂O₃(0001), with 15.3 bridging OH per nm², beyond DFT", "what_changes": "the central atom M", "about": "These values are gathered from the members' own records, and the series may have further members that aren't given here. A pair of members is compared in the methods that have both. The methods disagree on it if two put it in opposite orders, each by more than any stated margin, and it's otherwise too close to tell if one is within that margin. Signs are counted likewise. A percentage is null where the mean size is within the margin. Agreement between methods doesn't show that they're right.", "quantities": [{"quantity": "adsorption energy, in eV", "methods_and_checks": ["Plane-wave PAW DFT, with one adsorbate in a periodic slab's cell. A learned potential proposed the poses, r²SCAN+rVV10 relaxed the best, and the other functionals took its lowest structure, which they relaxed again on metals and left as it was elsewhere, so another form may be lower in them. Each value is for the lowest structure found in which the adsorbate stays whole, counted from the clean slab and the free adsorbate, and is negative for binding. A member that reacted in every start, or in effect in its lowest structure, is missing. Reactions weren't searched for and no barrier was calculated, so a member with no remark on a lower product may be only metastable too. Members can also differ in their cell, as each one's coverage shows, and unlike surfaces in their slab's thickness and in how fully they're ended. The methods beyond DFT are single points on r²SCAN+rVV10's structures. The RPA takes the whole slab and PBEsol's orbitals, and rSE adds renormalised single excitations. A CCSD(T)-corrected value is RPA+rSE's on the slab, or failing that r²SCAN+rVV10's, plus CCSD(T)'s difference from it on a capped cluster."], "members": [{"member": "CH4", "note": "0.7 per nm²; no bond to the surface; in r²SCAN+rVV10 its class is unchecked against measurements; in RPA+rSE its class is unchecked against measurements", "RPA+rSE": -0.14, "RPA": -0.1, "r²SCAN+rVV10": -0.17, "rev-vdW-DF2": -0.15, "RPBE-D3": -0.2, "HSE06-D3": -0.19, "ωB97M-V": -0.18}, {"member": "SiH4", "note": "0.7 per nm²; no bond to the surface; in r²SCAN+rVV10 its class is unchecked against measurements; in RPA+rSE its class is unchecked against measurements", "RPA+rSE": -0.29, "RPA": -0.18, "r²SCAN+rVV10": -0.3, "rev-vdW-DF2": -0.28, "RPBE-D3": -0.33, "HSE06-D3": -0.37, "ωB97M-V": -0.34}], "agreement": {"margin": 0.05, "all methods": {"on_each_member's_sign": {"agree": 2, "disagree": 0}, "on_each_pair's_order": {"agree": 1, "disagree": 0}}, "RPA against RPA+rSE": {"on_each_member's_sign": {"agree": 2, "disagree": 0}, "on_each_pair's_order": {"agree": 1, "disagree": 0}, "mean_difference": 0.075, "mean_absolute_difference_as_percent_of_the_mean_size": 34.9, "mean_absolute_difference_in_changes_between_members_as_percent_of_their_mean_size": 46.7}, "r²SCAN+rVV10 against RPA+rSE": {"on_each_member's_sign": {"agree": 2, "disagree": 0}, "on_each_pair's_order": {"agree": 1, "disagree": 0}, "mean_difference": -0.02, "mean_absolute_difference_as_percent_of_the_mean_size": 9.3, "mean_absolute_difference_in_changes_between_members_as_percent_of_their_mean_size": 13.3}, "rev-vdW-DF2 against RPA+rSE": {"on_each_member's_sign": {"agree": 2, "disagree": 0}, "on_each_pair's_order": {"agree": 1, "disagree": 0}, "mean_difference": 0.0, "mean_absolute_difference_as_percent_of_the_mean_size": 4.7, "mean_absolute_difference_in_changes_between_members_as_percent_of_their_mean_size": 13.3}, "RPBE-D3 against RPA+rSE": {"on_each_member's_sign": {"agree": 2, "disagree": 0}, "on_each_pair's_order": {"agree": 1, "disagree": 0}, "mean_difference": -0.05, "mean_absolute_difference_as_percent_of_the_mean_size": 23.3, "mean_absolute_difference_in_changes_between_members_as_percent_of_their_mean_size": 13.3}, "HSE06-D3 against RPA+rSE": {"on_each_member's_sign": {"agree": 2, "disagree": 0}, "on_each_pair's_order": {"agree": 1, "disagree": 0}, "mean_difference": -0.065, "mean_absolute_difference_as_percent_of_the_mean_size": 30.2, "mean_absolute_difference_in_changes_between_members_as_percent_of_their_mean_size": 20.0}, "ωB97M-V against RPA+rSE": {"on_each_member's_sign": {"agree": 2, "disagree": 0}, "on_each_pair's_order": {"agree": 1, "disagree": 0}, "mean_difference": -0.045, "mean_absolute_difference_as_percent_of_the_mean_size": 20.9, "mean_absolute_difference_in_changes_between_members_as_percent_of_their_mean_size": 6.7}}}]}